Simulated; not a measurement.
{"material": "Fm-3m HgF₂(110) on C2/m Al₂O₃(100)", "family": "junctions of semiconductors and insulators", "design": {"substrate": "Al2O3 C2/m", "film": "HgF2", "fit": 1}, "method": "One abrupt interface between two stoichiometric slabs in vacuum, at 0 K, with the film strained to the substrate. Indices are on the axes of each space group's standard setting. Each crystal was relaxed beforehand in r²SCAN+rVV10 in VASP. The learned potential PET-MAD ranked its faces and endings, and with D3 chose the arrangement, and but for magnetic metals and some other magnets set the film's thinning and inner displacements and each slab's far face, which DFT holds as they are. r²SCAN+rVV10 in our DFT code (PAW, 480 eV, dipole correction) relaxed up to 6 Å on each side of the interface, and the same atoms of each slab alone, for up to three pairs of endings. The values are those of the pair with the highest work of separation less the cost of its two cuts, which is the potential's less what the bare slabs gain in DFT. Band edges are those of the unstrained bulk crystals in HSE06, plus any spin–orbit shift from r²SCAN in VASP, lined up by the atoms' potentials in each slab's middle, and followed to the interface along any field there.", "check_against_measurements": {"summary": "The valence offsets were compared with published measurements on 103 pairs, whatever face was measured, and the conduction offsets on 40, many of them derived from measured gaps. They were 0.91 and 0.93 eV off (root mean square). Half of the valence offsets were within 0.38 eV, but 19 missed by over 1 eV, and the worst by 3.9 eV. Sorted afterwards, those with a face that is said to be made neutral by a partly filled plane, or with a warning of a field, did no better than predicting no change, and those with a gap of over 6 eV were about 1.2 eV off. The work and the dipole are unchecked. About a fifth of the library was added after this comparison: most of its magnets, ordered alloys and semimetals, every crystal of over 24 atoms, and those with Pr, Nd or a noble gas.", "properties": {"valence offset": {"bar": "missed, with a mean error in a change of 0.92 eV, against a bar of 0.35 and 1.76 for predicting no change", "least_change_taken_as_resolved": "0.95 eV"}, "conduction offset": {"bar": "missed, with a mean error in a change of 0.70 eV, against a bar of 0.35 and 1.42 for predicting no change", "least_change_taken_as_resolved": "0.95 eV"}}}, "known_limit": "Our DFT code often warns that a k-mesh, which is shifted off Γ, lacks the crystal's symmetry. For 107 bulk crystals with that warning, the HSE06 gaps were within 0.1 eV of VASP's. Its effect on the slabs is untested.", "warnings": ["Nothing tests how far the two crystals would react in time, or whether this interface could be grown. Other faces, endings or oxygen contents can give very different values."], "substrate": {"formula": "Al2O3", "space_group": "C2/m", "lattice_lengths_A": [11.754, 2.903, 5.61], "face": "(100)", "cells_in_the_ending": 1, "outer_planes_before_relaxing": "AlO₂, Al at 0.9 Å, O₂ at 2.0 Å", "on_the_relaxed_bare_face": "each element's outermost atom lies at a depth of 0.0 Å for O and 0.3 Å for Al", "hse06_gap_eV": 6.64, "r2scan_rvv10_gap_without_spin_orbit_coupling_eV": 5.57, "spin_orbit_coupling_included": false, "bare_ionisation_energy_eV": 7.94, "bare_electron_affinity_eV": 1.3}, "film": {"formula": "HgF2", "space_group": "Fm-3m", "lattice_lengths_A": [5.54, 5.54, 5.54], "face": "(110)", "cells_in_the_ending": 1, "outer_planes_before_relaxing": "HgF₂, HgF₂ at 2.0 Å", "on_the_relaxed_bare_face": "each element's outermost atom lies at a depth of 0.0 Å for F and 0.1 Å for Hg", "note": "The lattice lengths are the unstrained crystal's, and the bare levels the strained film's.", "hse06_gap_eV": 2.48, "r2scan_rvv10_gap_without_spin_orbit_coupling_eV": 1.44, "spin_orbit_coupling_included": true, "bare_ionisation_energy_eV": 8.28, "bare_electron_affinity_eV": 5.8}, "fit": "3 cells of HgF₂(110) on 4 of Al₂O₃(100), with [001] along [001], in 65.1 Å² and 268 atoms; the film is strained by +1.3% and −1.2% in the plane and +0.4% along its normal", "values": {"valence_offset_eV": -0.92, "conduction_offset_eV": -5.07, "work_of_separation_J_per_m2": 1.09, "shortest_distance_across_A": 1.83, "interface_dipole_eV": -0.57, "alignment": "staggered (type II), with the lower conduction edge in HgF₂ and the higher valence edge in Al₂O₃"}, "standard_errors": {}, "definitions": {"valence_offset_eV": "The film's valence edge less the substrate's.", "conduction_offset_eV": "The film's conduction edge less the substrate's.", "work_of_separation_J_per_m2": "The energy to part the interface into two relaxed slabs, with the film still strained.", "shortest_distance_across_A": "The shortest distance between an atom of the substrate and one of the film.", "interface_dipole_eV": "How far joining raises the film's levels against the substrate's, from where a common vacuum level puts them."}, "search": ["the learned potential PET-MAD, with D3's dispersion, relaxed 32 placings, and has a work of separation of 1.10 J/m² for this one", "Al₂O₃ ends, before relaxing and in one cell of its face, in AlO₂, Al at 0.9 Å, O₂ at 2.0 Å", "HgF₂ ends, before relaxing and in one cell of its face, in HgF₂, HgF₂ at 2.0 Å"], "other_endings": [], "bonding": "shortest distance across 1.83 Å (F–Al, the film's atom first); contacts within 1.17 times their covalent radii and 0.7 Å of both atoms' shortest: F–Al 4.6 per nm² at 1.83–1.84 Å, Hg–O 3.1 per nm² at 2.29–2.30 Å", "structure": {"cell_A": [[0.0, 5.61, 0.0], [-11.611, 0.0, 0.0], [0.0, 0.0, 60.48]], "symbols": "O O Al Al O O Al Al O O O O Al Al O O Al Al O O O O Al Al O O Al Al O O O O Al Al O O Al Al O O O O Al Al O O Al Al O O O O Al Al O O Al Al O O O O Al Al O O Al Al O O O O Al Al O O Al Al O O O O Al Al O O Al Al O O O O Al Al O O Al Al O O O O Al Al O O Al Al O O O O Al Al O O Al Al O O O O Al Al O O Al Al O O O O Al Al O O Al Al O O O O Al Al O O Al Al O O O O Al Al O O Al Al O O Hg F F Hg F F Hg F F Hg F F Hg F F Hg F F Hg F F Hg F F Hg F F Hg F F Hg F F Hg F F Hg F F Hg F F Hg F F Hg F F Hg F F Hg F F Hg F F Hg F F Hg F F Hg F F Hg F F Hg F F Hg F F Hg F F Hg F F Hg F F Hg F F Hg F F Hg F F Hg F F Hg F F Hg F F Hg F F Hg F F", "substrate_atoms": 160, "positions_from_the_learned_potential_A": [[-7.26, 1.14, 7.79], [-7.26, 4.31, 7.81], [-8.71, 5.53, 8.05], [-7.26, 2.72, 8.63], [-8.71, 2.7, 9.64], [-8.71, 5.56, 9.86], [-7.26, 5.52, 10.83], [-8.71, 2.8, 11.52], [-7.26, 3.97, 11.62], [-7.26, 1.45, 11.72], [-8.71, 2.64, 13.47], [-5.81, 0.11, 13.6], [-7.26, 1.28, 13.64], [-8.71, 4.16, 14.41], [-7.26, 4.11, 15.39], [-7.26, 1.41, 15.5], [-8.71, 1.36, 16.48], [-7.26, 4.23, 17.25], [-8.71, 5.41, 17.29], [-5.81, 2.88, 17.42], [-7.26, 4.06, 19.17], [-7.26, 1.53, 19.3], [-8.71, 2.71, 19.34], [-7.26, 5.59, 20.11], [-8.71, 5.54, 21.09], [-8.71, 2.83, 21.2], [-7.26, 2.78, 22.18], [-8.71, 0.05, 22.95], [-7.26, 1.23, 22.99], [-7.26, 4.31, 23.12], [-8.71, 5.5, 24.88], [-5.82, 2.96, 24.95], [-7.27, 4.13, 25.05], [-8.71, 1.4, 25.88], [-7.23, 1.36, 26.82], [-7.25, 4.25, 26.91], [-5.79, 4.23, 27.87], [-7.21, 1.48, 28.76], [-5.74, 2.66, 28.67], [-5.69, 0.16, 28.79], [-4.35, 1.14, 7.79], [-4.35, 4.31, 7.81], [-5.81, 5.53, 8.05], [-4.35, 2.72, 8.63], [-5.81, 2.7, 9.64], [-5.8, 5.56, 9.86], [-4.35, 5.52, 10.83], [-5.8, 2.8, 11.52], [-4.35, 3.97, 11.62], [-4.35, 1.45, 11.72], [-5.81, 2.64, 13.47], [-2.9, 0.11, 13.6], [-4.35, 1.28, 13.64], [-5.81, 4.16, 14.41], [-4.35, 4.11, 15.39], [-4.35, 1.41, 15.5], [-5.81, 1.36, 16.48], [-4.35, 4.23, 17.25], [-5.81, 5.41, 17.29], [-2.9, 2.88, 17.42], [-4.35, 4.06, 19.17], [-4.35, 1.53, 19.3], [-5.81, 2.71, 19.34], [-4.35, 5.59, 20.11], [-5.81, 5.54, 21.09], [-5.81, 2.83, 21.2], [-4.35, 2.78, 22.18], [-5.81, 0.05, 22.95], [-4.35, 1.23, 22.99], [-4.35, 4.31, 23.12], [-5.82, 5.48, 24.85], [-2.89, 2.96, 24.95], [-4.35, 4.13, 25.03], [-5.84, 1.41, 25.76], [-4.35, 1.37, 26.65], [-4.35, 4.26, 26.86], [-2.91, 4.24, 27.87], [-4.35, 1.47, 28.43], [-2.97, 2.67, 28.67], [-3.01, 0.16, 28.79], [-1.45, 1.14, 7.79], [-1.45, 4.31, 7.81], [-2.9, 5.53, 8.05], [-1.45, 2.72, 8.63], [-2.9, 2.7, 9.64], [-2.9, 5.56, 9.86], [-1.45, 5.52, 10.83], [-2.9, 2.8, 11.52], [-1.45, 3.97, 11.62], [-1.45, 1.45, 11.72], [-2.9, 2.64, 13.47], [-0.0, 0.11, 13.6], [-1.45, 1.28, 13.64], [-2.9, 4.16, 14.41], [-1.45, 4.11, 15.39], [-1.45, 1.41, 15.5], [-2.9, 1.36, 16.48], [-1.45, 4.23, 17.25], [-2.9, 5.41, 17.29], [-0.0, 2.88, 17.42], [-1.45, 4.06, 19.17], [-1.45, 1.53, 19.3], [-2.9, 2.71, 19.34], [-1.45, 5.59, 20.11], [-2.9, 5.54, 21.09], [-2.9, 2.83, 21.2], [-1.45, 2.78, 22.18], [-2.9, 0.05, 22.95], [-1.45, 1.23, 22.99], [-1.45, 4.31, 23.12], [-2.88, 5.49, 24.85], [-11.6, 2.94, 25.01], [-1.44, 4.14, 25.05], [-2.86, 1.41, 25.76], [-1.47, 1.36, 26.82], [-1.45, 4.25, 26.9], [-0.0, 4.2, 27.91], [-1.5, 1.48, 28.76], [-0.02, 2.66, 28.74], [-0.06, 0.11, 28.84], [-10.16, 1.14, 7.79], [-10.16, 4.31, 7.81], [-11.61, 5.53, 8.05], [-10.16, 2.72, 8.63], [-11.61, 2.7, 9.64], [-11.61, 5.56, 9.86], [-10.16, 5.52, 10.83], [-11.61, 2.8, 11.52], [-10.16, 3.97, 11.62], [-10.16, 1.45, 11.72], [-11.61, 2.64, 13.47], [-8.71, 0.11, 13.6], [-10.16, 1.28, 13.64], [0.0, 4.16, 14.41], [-10.16, 4.11, 15.39], [-10.16, 1.41, 15.5], [0.0, 1.36, 16.48], [-10.16, 4.23, 17.25], [0.0, 5.41, 17.29], [-8.71, 2.88, 17.42], [-10.16, 4.06, 19.17], [-10.16, 1.53, 19.3], [0.0, 2.71, 19.34], [-10.16, 5.59, 20.11], [0.0, 5.54, 21.09], [0.0, 2.83, 21.2], [-10.16, 2.78, 22.18], [0.0, 0.05, 22.95], [-10.16, 1.23, 22.99], [-10.16, 4.31, 23.12], [-11.61, 5.49, 24.88], [-8.71, 2.94, 25.01], [-10.16, 4.13, 25.07], [-11.6, 1.4, 25.88], [-10.16, 1.35, 26.87], [-10.16, 4.25, 26.92], [-8.7, 4.2, 27.91], [-10.16, 1.47, 28.81], [-8.69, 2.66, 28.75], [-8.65, 0.11, 28.84], [-2.43, 2.45, 52.57], [-0.86, 3.79, 52.69], [-0.13, 1.12, 52.69], [-0.5, 5.26, 50.65], [-2.26, 1.0, 50.57], [-2.6, 3.9, 50.56], [-2.43, 2.46, 48.6], [-0.56, 3.85, 48.61], [-0.43, 1.07, 48.61], [-0.49, 5.26, 46.65], [-2.43, 1.06, 46.65], [-2.43, 3.86, 46.65], [-2.43, 2.46, 44.68], [-0.49, 3.86, 44.68], [-0.49, 1.06, 44.68], [-0.49, 5.26, 42.72], [-2.43, 1.06, 42.72], [-2.43, 3.86, 42.72], [-2.43, 2.46, 40.75], [-0.49, 3.86, 40.75], [-0.49, 1.06, 40.75], [-0.49, 5.26, 38.78], [-2.43, 1.06, 38.78], [-2.43, 3.86, 38.78], [-2.43, 2.46, 36.82], [-0.49, 3.86, 36.82], [-0.49, 1.06, 36.82], [-0.51, 5.26, 34.9], [-2.55, 1.09, 34.7], [-2.41, 3.87, 34.88], [-2.43, 2.48, 32.82], [-0.49, 3.78, 32.97], [-0.46, 1.0, 32.95], [-0.39, 5.16, 31.08], [-1.63, 1.46, 30.57], [-2.42, 4.1, 31.13], [-6.3, 2.45, 52.57], [-4.73, 3.79, 52.69], [-4.0, 1.12, 52.69], [-4.37, 5.26, 50.65], [-6.13, 1.0, 50.57], [-6.47, 3.9, 50.56], [-6.3, 2.46, 48.6], [-4.43, 3.85, 48.61], [-4.3, 1.07, 48.61], [-4.36, 5.26, 46.65], [-6.3, 1.06, 46.65], [-6.3, 3.86, 46.65], [-6.3, 2.46, 44.68], [-4.36, 3.86, 44.68], [-4.36, 1.06, 44.68], [-4.36, 5.26, 42.72], [-6.3, 1.06, 42.72], [-6.3, 3.86, 42.72], [-6.3, 2.46, 40.75], [-4.36, 3.86, 40.75], [-4.36, 1.06, 40.75], [-4.36, 5.26, 38.78], [-6.3, 1.06, 38.78], [-6.3, 3.86, 38.78], [-6.3, 2.46, 36.82], [-4.36, 3.86, 36.82], [-4.36, 1.06, 36.82], [-4.36, 5.23, 34.88], [-6.17, 1.08, 34.69], [-6.32, 3.87, 34.88], [-6.3, 2.48, 32.82], [-4.37, 3.91, 32.94], [-4.36, 1.24, 32.24], [-4.37, 5.09, 30.77], [-7.08, 1.45, 30.57], [-6.32, 4.09, 31.12], [-10.17, 2.45, 52.57], [-8.6, 3.79, 52.69], [-7.87, 1.12, 52.69], [-8.24, 5.26, 50.65], [-10.0, 1.0, 50.57], [-10.34, 3.9, 50.56], [-10.17, 2.46, 48.6], [-8.3, 3.85, 48.61], [-8.17, 1.07, 48.61], [-8.23, 5.26, 46.65], [-10.17, 1.06, 46.65], [-10.17, 3.86, 46.65], [-10.17, 2.46, 44.68], [-8.23, 3.86, 44.68], [-8.23, 1.06, 44.68], [-8.23, 5.26, 42.72], [-10.17, 1.06, 42.72], [-10.17, 3.86, 42.72], [-10.17, 2.46, 40.75], [-8.23, 3.86, 40.75], [-8.23, 1.06, 40.75], [-8.23, 5.26, 38.78], [-10.17, 1.06, 38.78], [-10.17, 3.86, 38.78], [-10.17, 2.46, 36.82], [-8.23, 3.86, 36.82], [-8.23, 1.06, 36.82], [-8.22, 5.26, 34.9], [-10.17, 1.05, 34.87], [-10.17, 3.86, 34.88], [-10.17, 2.42, 32.93], [-8.24, 3.78, 32.97], [-8.27, 1.0, 32.95], [-8.34, 5.17, 31.08], [-10.16, 1.26, 30.63], [-10.17, 3.88, 31.1]], "relaxed_positions_A": [[-7.26, 1.14, 7.79], [-7.26, 4.31, 7.81], [-8.71, 5.53, 8.05], [-7.26, 2.72, 8.63], [-8.71, 2.7, 9.64], [-8.71, 5.56, 9.86], [-7.26, 5.52, 10.83], [-8.71, 2.8, 11.52], [-7.26, 3.97, 11.62], [-7.26, 1.45, 11.72], [-8.71, 2.64, 13.47], [-5.81, 0.11, 13.6], [-7.26, 1.28, 13.64], [-8.71, 4.16, 14.41], [-7.26, 4.11, 15.39], [-7.26, 1.41, 15.5], [-8.71, 1.36, 16.48], [-7.26, 4.23, 17.25], [-8.71, 5.41, 17.29], [-5.81, 2.88, 17.42], [-7.26, 4.06, 19.17], [-7.26, 1.53, 19.3], [-8.71, 2.71, 19.34], [-7.26, 5.59, 20.11], [-8.71, 5.54, 21.09], [-8.71, 2.83, 21.2], [-7.26, 2.78, 22.18], [-8.71, 0.05, 22.95], [-7.26, 1.23, 22.99], [-7.26, 4.31, 23.12], [-8.71, 5.5, 24.9], [-5.82, 2.97, 24.97], [-7.27, 4.14, 25.05], [-8.71, 1.4, 25.89], [-7.23, 1.36, 26.84], [-7.25, 4.25, 26.92], [-5.79, 4.23, 27.87], [-7.21, 1.49, 28.76], [-5.73, 2.68, 28.7], [-5.69, 0.16, 28.8], [-4.35, 1.14, 7.79], [-4.35, 4.31, 7.81], [-5.81, 5.53, 8.05], [-4.35, 2.72, 8.63], [-5.81, 2.7, 9.64], [-5.8, 5.56, 9.86], [-4.35, 5.52, 10.83], [-5.8, 2.8, 11.52], [-4.35, 3.97, 11.62], [-4.35, 1.45, 11.72], [-5.81, 2.64, 13.47], [-2.9, 0.11, 13.6], [-4.35, 1.28, 13.64], [-5.81, 4.16, 14.41], [-4.35, 4.11, 15.39], [-4.35, 1.41, 15.5], [-5.81, 1.36, 16.48], [-4.35, 4.23, 17.25], [-5.81, 5.41, 17.29], [-2.9, 2.88, 17.42], [-4.35, 4.06, 19.17], [-4.35, 1.53, 19.3], [-5.81, 2.71, 19.34], [-4.35, 5.59, 20.11], [-5.81, 5.54, 21.09], [-5.81, 2.83, 21.2], [-4.35, 2.78, 22.18], [-5.81, 0.05, 22.95], [-4.35, 1.23, 22.99], [-4.35, 4.31, 23.12], [-5.82, 5.48, 24.86], [-2.88, 2.97, 24.97], [-4.35, 4.13, 25.02], [-5.84, 1.41, 25.76], [-4.35, 1.37, 26.66], [-4.35, 4.26, 26.86], [-2.92, 4.24, 27.87], [-4.35, 1.49, 28.43], [-2.98, 2.68, 28.69], [-3.02, 0.16, 28.8], [-1.45, 1.14, 7.79], [-1.45, 4.31, 7.81], [-2.9, 5.53, 8.05], [-1.45, 2.72, 8.63], [-2.9, 2.7, 9.64], [-2.9, 5.56, 9.86], [-1.45, 5.52, 10.83], [-2.9, 2.8, 11.52], [-1.45, 3.97, 11.62], [-1.45, 1.45, 11.72], [-2.9, 2.64, 13.47], [0.0, 0.11, 13.6], [-1.45, 1.28, 13.64], [-2.9, 4.16, 14.41], [-1.45, 4.11, 15.39], [-1.45, 1.41, 15.5], [-2.9, 1.36, 16.48], [-1.45, 4.23, 17.25], [-2.9, 5.41, 17.29], [0.0, 2.88, 17.42], [-1.45, 4.06, 19.17], [-1.45, 1.53, 19.3], [-2.9, 2.71, 19.34], [-1.45, 5.59, 20.11], [-2.9, 5.54, 21.09], [-2.9, 2.83, 21.2], [-1.45, 2.78, 22.18], [-2.9, 0.05, 22.95], [-1.45, 1.23, 22.99], [-1.45, 4.31, 23.12], [-2.89, 5.48, 24.86], [-11.6, 2.94, 25.04], [-1.44, 4.14, 25.05], [-2.86, 1.41, 25.76], [-1.48, 1.37, 26.84], [-1.45, 4.26, 26.91], [-0.01, 4.2, 27.91], [-1.5, 1.49, 28.76], [-0.03, 2.67, 28.77], [-0.07, 0.12, 28.85], [-10.16, 1.14, 7.79], [-10.16, 4.31, 7.81], [-11.61, 5.53, 8.05], [-10.16, 2.72, 8.63], [-11.61, 2.7, 9.64], [-11.61, 5.56, 9.86], [-10.16, 5.52, 10.83], [-11.61, 2.8, 11.52], [-10.16, 3.97, 11.62], [-10.16, 1.45, 11.72], [-11.61, 2.64, 13.47], [-8.71, 0.11, 13.6], [-10.16, 1.28, 13.64], [0.0, 4.16, 14.41], [-10.16, 4.11, 15.39], [-10.16, 1.41, 15.5], [0.0, 1.36, 16.48], [-10.16, 4.23, 17.25], [0.0, 5.41, 17.29], [-8.71, 2.88, 17.42], [-10.16, 4.06, 19.17], [-10.16, 1.53, 19.3], [0.0, 2.71, 19.34], [-10.16, 5.59, 20.11], [0.0, 5.54, 21.09], [0.0, 2.83, 21.2], [-10.16, 2.78, 22.18], [0.0, 0.05, 22.95], [-10.16, 1.23, 22.99], [-10.16, 4.31, 23.12], [-11.61, 5.5, 24.9], [-8.72, 2.94, 25.05], [-10.16, 4.13, 25.07], [-11.6, 1.4, 25.89], [-10.16, 1.35, 26.89], [-10.16, 4.25, 26.94], [-8.7, 4.2, 27.91], [-10.16, 1.48, 28.81], [-8.69, 2.67, 28.77], [-8.64, 0.12, 28.86], [-2.43, 2.4, 52.5], [-0.86, 3.74, 52.61], [-0.13, 1.07, 52.62], [-0.5, 5.2, 50.57], [-2.26, 0.95, 50.5], [-2.6, 3.85, 50.49], [-2.43, 2.4, 48.53], [-0.56, 3.8, 48.53], [-0.43, 1.01, 48.54], [-0.49, 5.21, 46.58], [-2.43, 1.0, 46.58], [-2.43, 3.81, 46.58], [-2.43, 2.41, 44.61], [-0.49, 3.81, 44.61], [-0.49, 1.0, 44.61], [-0.49, 5.21, 42.64], [-2.43, 1.0, 42.64], [-2.43, 3.81, 42.64], [-2.43, 2.41, 40.68], [-0.49, 3.81, 40.68], [-0.49, 1.0, 40.68], [-0.49, 5.21, 38.71], [-2.43, 1.0, 38.71], [-2.43, 3.81, 38.71], [-2.43, 2.41, 36.74], [-0.49, 3.81, 36.74], [-0.49, 1.0, 36.74], [-0.51, 5.2, 34.84], [-2.54, 1.05, 34.69], [-2.43, 3.83, 34.84], [-2.43, 2.39, 32.78], [-0.49, 3.72, 32.94], [-0.47, 0.93, 32.93], [-0.4, 5.12, 31.04], [-1.63, 1.47, 30.58], [-2.43, 4.1, 31.18], [-6.3, 2.4, 52.5], [-4.73, 3.74, 52.61], [-4.0, 1.07, 52.62], [-4.37, 5.2, 50.57], [-6.13, 0.95, 50.5], [-6.47, 3.85, 50.49], [-6.3, 2.4, 48.53], [-4.43, 3.8, 48.53], [-4.3, 1.01, 48.54], [-4.36, 5.21, 46.58], [-6.3, 1.0, 46.58], [-6.3, 3.81, 46.58], [-6.3, 2.41, 44.61], [-4.36, 3.81, 44.61], [-4.36, 1.0, 44.61], [-4.36, 5.21, 42.64], [-6.3, 1.0, 42.64], [-6.3, 3.81, 42.64], [-6.3, 2.41, 40.68], [-4.36, 3.81, 40.68], [-4.36, 1.0, 40.68], [-4.36, 5.21, 38.71], [-6.3, 1.0, 38.71], [-6.3, 3.81, 38.71], [-6.3, 2.41, 36.74], [-4.36, 3.81, 36.74], [-4.36, 1.0, 36.74], [-4.36, 5.2, 34.77], [-6.18, 1.05, 34.69], [-6.32, 3.84, 34.84], [-6.31, 2.4, 32.78], [-4.36, 3.74, 32.96], [-4.37, 1.05, 32.36], [-4.36, 5.04, 30.73], [-7.07, 1.46, 30.58], [-6.3, 4.09, 31.17], [-10.17, 2.4, 52.5], [-8.6, 3.74, 52.61], [-7.87, 1.07, 52.62], [-8.24, 5.2, 50.57], [-10.0, 0.95, 50.5], [-10.35, 3.85, 50.49], [-10.17, 2.4, 48.53], [-8.3, 3.8, 48.53], [-8.17, 1.01, 48.54], [-8.23, 5.21, 46.58], [-10.17, 1.0, 46.58], [-10.17, 3.81, 46.58], [-10.17, 2.41, 44.61], [-8.23, 3.81, 44.61], [-8.23, 1.0, 44.61], [-8.23, 5.21, 42.64], [-10.17, 1.0, 42.64], [-10.17, 3.81, 42.64], [-10.17, 2.41, 40.68], [-8.23, 3.81, 40.68], [-8.23, 1.0, 40.68], [-8.23, 5.21, 38.71], [-10.17, 1.0, 38.71], [-10.17, 3.81, 38.71], [-10.17, 2.41, 36.74], [-8.23, 3.81, 36.74], [-8.23, 1.0, 36.74], [-8.23, 5.2, 34.84], [-10.17, 1.0, 34.82], [-10.18, 3.81, 34.84], [-10.17, 2.35, 32.87], [-8.24, 3.73, 32.95], [-8.26, 0.93, 32.94], [-8.33, 5.12, 31.05], [-10.16, 1.24, 30.64], [-10.17, 3.84, 31.08]], "largest_force_eV_per_A": 0.12}, "run_times": ["structure search with the learned potential PET-MAD and D3 (268 atoms): 909 s on 16 vCPUs (AMD EPYC).", "r²SCAN+rVV10 potentials and edges of a bulk crystal in our DFT code, 2 runs (3 to 10 atoms): 5 s each on 16 vCPUs (AMD EPYC, Intel Xeon).", "HSE06 band edges of a bulk crystal in our DFT code, 2 runs (3 to 10 atoms): 7 to 27 s each on 16 vCPUs (AMD EPYC, Intel Xeon).", "r²SCAN+rVV10 relaxation of a slab in our DFT code, 3 runs (108 to 268 atoms): 118 to 1,141 s each on 16 vCPUs (AMD EPYC).", "r²SCAN+rVV10 single point of a slab in our DFT code, 3 runs (108 to 268 atoms): 52 to 253 s each on 16 vCPUs (AMD EPYC, Intel Xeon)."]}